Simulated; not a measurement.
{"material": "amorphous Si₆₀La₂₁Y₁₉ oxide", "family": "silicate, aluminate and oxynitride glasses", "design": {"Al": 0, "Mg": 0, "Sr": 0, "La": 21, "Y": 19, "Sc": 0, "Ta": 0, "Ti": 0, "nitrogen": 0}, "nominal_atomic_percent": {"Si": 21.43, "La": 7.5, "Y": 6.79, "O": 64.29}, "method": "One small cell of this glass, which a learned potential quenched from the melt. r²SCAN in the DFT code relaxed the atoms without spin, in a cell whose volume the potential had set, and HSE06 was run on the result. A gap lies between a cell's highest filled and lowest empty levels at Γ, so tail and defect states count. The formation energy is from the elements' crystals and O₂ and N₂ molecules, with no correction. The quench is many orders of magnitude faster than any real melt's, and the glass has no hydrogen or pores, so a deposited film may be denser or lighter. This composition may crystallise or unmix when it is really melted.", "check_against_measurements": "None of these values has been checked against measurements.", "atoms_in_the_cell": {"La": 7, "O": 52, "Si": 17, "Y": 5}, "shows_crystalline_order": false, "formation_energy_ev_per_atom": -3.269, "r2scan_gap_ev": 4.512, "hse06_gap_ev": 5.66, "relaxation": {"converged": true, "steps": 7, "energy_change_ev": -0.134, "largest_force_left_ev_per_angstrom": 0.049}, "structure_from_the_learned_potential": {"cubic_cell_side_angstrom": 10.552, "positions_angstrom": {"La": [[9.528, 9.825, 0.197], [8.482, 8.665, 6.524], [6.394, 3.994, 6.504], [3.063, 1.491, 1.795], [7.896, 7.056, 2.907], [4.441, 9.869, 8.049], [5.614, 10.074, 4.446]], "O": [[7.294, 8.602, 4.499], [1.094, 2.826, 2.411], [6.04, 5.041, 2.823], [5.841, 1.269, 9.045], [7.464, 2.921, 10.471], [9.033, 10.494, 5.146], [1.472, 10.037, 0.613], [5.787, 6.204, 10.118], [10.319, 9.253, 8.401], [4.908, 5.879, 7.66], [5.82, 8.741, 9.435], [9.164, 9.219, 2.584], [5.242, 2.241, 0.986], [9.031, 3.409, 2.382], [3.234, 5.321, 9.636], [10.073, 6.141, 2.182], [10.013, 6.312, 7.365], [8.46, 6.295, 5.32], [7.834, 7.15, 8.646], [7.419, 3.079, 4.752], [2.065, 0.264, 8.002], [2.391, 8.099, 3.916], [10.392, 4.342, 5.277], [4.746, 7.325, 3.018], [3.26, 5.129, 3.271], [8.384, 0.518, 9.161], [1.029, 3.861, 8.928], [8.249, 4.545, 8.078], [4.516, 2.033, 3.805], [4.201, 3.148, 6.402], [2.768, 2.864, 0.01], [10.343, 2.088, 7.307], [2.806, 6.552, 6.106], [4.208, 0.592, 5.96], [7.695, 7.839, 0.615], [1.489, 8.778, 6.441], [2.146, 2.186, 5.211], [5.124, 5.843, 5.115], [7.665, 2.12, 7.307], [1.291, 5.096, 0.736], [3.969, 9.826, 2.678], [2.907, 7.867, 1.204], [10.054, 1.683, 0.544], [6.751, 10.179, 7.163], [0.486, 6.769, 4.983], [2.284, 8.532, 9.086], [7.345, 0.62, 3.115], [9.578, 5.642, 10.025], [0.498, 7.641, 0.218], [4.802, 8.25, 6.326], [5.329, 3.79, 9.173], [9.921, 1.113, 3.189]], "Si": [[0.025, 6.139, 0.663], [3.47, 8.303, 2.675], [8.782, 10.478, 3.515], [1.293, 9.392, 7.974], [3.769, 2.042, 5.267], [7.196, 0.835, 8.142], [4.778, 5.324, 9.22], [2.083, 4.224, 10.1], [1.876, 8.564, 0.156], [6.74, 7.537, 9.91], [5.948, 2.566, 10.124], [4.733, 5.713, 3.482], [4.414, 6.705, 6.321], [8.925, 5.906, 8.551], [9.913, 5.804, 5.77], [1.826, 7.619, 5.365], [10.136, 2.297, 2.042]], "Y": [[9.318, 2.739, 9.161], [6.853, 2.918, 2.629], [9.306, 2.231, 5.464], [1.121, 4.804, 3.296], [1.849, 2.39, 7.405]]}}, "structure_relaxed_by_dft": {"cubic_cell_side_angstrom": 10.552, "positions_angstrom": {"La": [[9.513, 9.832, 0.216], [8.464, 8.65, 6.475], [6.425, 3.989, 6.459], [3.062, 1.489, 1.796], [7.848, 7.071, 2.923], [4.433, 9.85, 8.009], [5.621, 10.153, 4.421]], "O": [[7.244, 8.557, 4.506], [1.093, 2.838, 2.4], [6.009, 5.02, 2.835], [5.839, 1.279, 9.001], [7.451, 2.906, 10.505], [9.002, 10.505, 5.111], [1.487, 10.055, 0.622], [5.803, 6.18, 10.128], [10.325, 9.26, 8.397], [4.921, 5.876, 7.669], [5.789, 8.707, 9.416], [9.149, 9.215, 2.578], [5.218, 2.184, 0.96], [9.053, 3.413, 2.394], [3.233, 5.323, 9.623], [10.075, 6.153, 2.192], [10.006, 6.321, 7.374], [8.476, 6.298, 5.306], [7.832, 7.149, 8.632], [7.442, 3.045, 4.733], [2.083, 0.268, 8.051], [2.409, 8.113, 3.966], [10.399, 4.365, 5.263], [4.743, 7.32, 3.022], [3.223, 5.138, 3.304], [8.37, 0.513, 9.166], [1.009, 3.887, 8.916], [8.281, 4.536, 8.102], [4.516, 1.994, 3.795], [4.261, 3.129, 6.363], [2.726, 2.875, 0.012], [10.367, 2.068, 7.302], [2.804, 6.523, 6.123], [4.182, 0.583, 5.964], [7.676, 7.857, 0.606], [1.563, 8.788, 6.494], [2.149, 2.196, 5.228], [5.119, 5.832, 5.121], [7.711, 2.121, 7.287], [1.275, 5.109, 0.724], [3.957, 9.825, 2.693], [2.883, 7.86, 1.245], [10.045, 1.683, 0.536], [6.76, 10.199, 7.125], [0.478, 6.824, 5.025], [2.306, 8.537, 9.127], [7.374, 0.641, 3.056], [9.563, 5.687, 10.044], [0.487, 7.674, 0.24], [4.793, 8.228, 6.331], [5.314, 3.775, 9.179], [9.962, 1.104, 3.165]], "Si": [[0.024, 6.166, 0.67], [3.463, 8.303, 2.705], [8.801, 10.502, 3.478], [1.307, 9.398, 8.021], [3.766, 2.032, 5.261], [7.203, 0.844, 8.12], [4.788, 5.311, 9.221], [2.066, 4.24, 10.086], [1.877, 8.572, 0.186], [6.732, 7.529, 9.898], [5.945, 2.551, 10.116], [4.709, 5.709, 3.49], [4.409, 6.684, 6.331], [8.926, 5.911, 8.56], [9.929, 5.819, 5.782], [1.847, 7.625, 5.41], [10.142, 2.298, 2.029]], "Y": [[9.31, 2.737, 9.15], [6.875, 2.9, 2.587], [9.347, 2.208, 5.442], [1.083, 4.793, 3.286], [1.86, 2.374, 7.423]]}}, "run_times": ["a learned potential's quench at 7 K/ps in LAMMPS, 4 melts to a run, 4 runs (398 to 403 atoms): 3,933 to 5,340 s each on 4 vCPUs (AMD EPYC).", "a learned potential's quench of 6 small cells in LAMMPS (81 atoms): 224 s on 4 vCPUs (AMD EPYC).", "r²SCAN relaxation, 6 runs (79 to 81 atoms): 30 to 83 s each on 16 vCPUs (AMD EPYC, Intel Xeon).", "r²SCAN single point, 6 runs (79 to 81 atoms): 8 to 23 s each on 16 vCPUs (Intel Xeon).", "HSE06 single point, 6 runs (79 to 81 atoms): 20 to 48 s each on 16 vCPUs (AMD EPYC, Intel Xeon)."]}